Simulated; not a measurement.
{"series": "Adsorption of Mo(CO)6 on monoclinic HfO₂(-111), beyond DFT", "what_changes": "how the surface is ended", "about": "These values are gathered from the members' own records, and the series may have further members that aren't given here. A pair of members is compared in the methods that have both. The methods disagree on it if two put it in opposite orders, each by more than any stated margin, and it's otherwise too close to tell if one is within that margin. Signs are counted likewise. A percentage is null where the mean size is within the margin. Agreement between methods doesn't show that they're right.", "quantities": [{"quantity": "adsorption energy, in eV", "methods_and_checks": ["Plane-wave PAW DFT, with one adsorbate in a periodic slab's cell. A learned potential proposed the poses, r²SCAN+rVV10 relaxed the best, and the other functionals took its lowest structure, which they relaxed again on metals and left as it was elsewhere, so another form may be lower in them. Each value is for the lowest structure found in which the adsorbate stays whole, counted from the clean slab and the free adsorbate, and is negative for binding. A member that reacted in every start, or in effect in its lowest structure, is missing. Reactions weren't searched for and no barrier was calculated, so a member with no remark on a lower product may be only metastable too. Members can also differ in their cell, as each one's coverage shows, and unlike surfaces in their slab's thickness and in how fully they're ended. The methods beyond DFT are single points on r²SCAN+rVV10's structures. The RPA takes the whole slab and PBEsol's orbitals, and rSE adds renormalised single excitations. A CCSD(T)-corrected value is RPA+rSE's on the slab, or failing that r²SCAN+rVV10's, plus CCSD(T)'s difference from it on a capped cluster."], "members": [{"member": "bare monoclinic HfO₂(-111)", "note": "0.8 per nm²; O bonded to the surface's Hf at 2.19 Å; in r²SCAN+rVV10 its class is unchecked against measurements; in RPA+rSE its class is unchecked against measurements", "RPA+rSE": -1.33, "RPA": -1.03, "r²SCAN+rVV10": -1.53, "rev-vdW-DF2": -1.05, "RPBE-D3": -0.64, "HSE06-D3": -1.61, "ωB97M-V": -1.34}, {"member": "chlorinated monoclinic HfO₂(-111), with 2.3 terminal Cl and 6.9 bridging Cl per nm²", "note": "0.8 per nm²; no bond to the surface; in r²SCAN+rVV10 its class is unchecked against measurements; in RPA+rSE its class is unchecked against measurements", "RPA+rSE": -0.48, "RPA": -0.42, "r²SCAN+rVV10": -0.48, "rev-vdW-DF2": -0.39, "RPBE-D3": -0.45, "HSE06-D3": -0.61, "ωB97M-V": -0.54}, {"member": "fluorinated monoclinic HfO₂(-111), with 18.3 F per nm²", "note": "0.8 per nm²; O bonded to the surface's Hf at 2.44 Å, with 1 Hf–F bond of the slab opened; counted from a metastable form of the clean slab; in r²SCAN+rVV10 its class is unchecked against measurements; in RPA+rSE its class is unchecked against measurements", "RPA+rSE": -0.69, "RPA": -0.63, "r²SCAN+rVV10": -0.7, "rev-vdW-DF2": -0.44, "RPBE-D3": -0.31, "HSE06-D3": -0.8, "ωB97M-V": -0.72}, {"member": "hydroxylated monoclinic HfO₂(-111), with 2.3 terminal OH and 2.3 bridging OH per nm²", "note": "0.8 per nm²; O bonded to the surface's Hf at 2.22 Å, hydrogen-bonded, with 1 O–H bond of the slab opened; in r²SCAN+rVV10 its class is unchecked against measurements; in RPA+rSE its class is unchecked against measurements", "RPA+rSE": -1.01, "RPA": -0.68, "r²SCAN+rVV10": -1.2, "rev-vdW-DF2": -0.75, "RPBE-D3": -0.38, "HSE06-D3": -1.21, "ωB97M-V": -0.97}, {"member": "hydroxylated monoclinic HfO₂(-111), with 2.3 terminal OH, 2.3 bridging OH and 2.3 H₂O per nm²", "note": "0.8 per nm²; O bonded to the surface's Hf at 2.58 Å, hydrogen-bonded; in r²SCAN+rVV10 its class is unchecked against measurements; in RPA+rSE its class is unchecked against measurements", "RPA+rSE": -0.65, "RPA": -0.51, "r²SCAN+rVV10": -0.67, "rev-vdW-DF2": -0.48, "RPBE-D3": -0.48, "HSE06-D3": -0.76, "ωB97M-V": -0.68}], "agreement": {"margin": 0.05, "all methods": {"on_each_member's_sign": {"agree": 5, "disagree": 0}, "on_each_pair's_order": {"agree": 4, "disagree": 4, "too_close_to_tell": 2}}, "RPA against RPA+rSE": {"on_each_member's_sign": {"agree": 5, "disagree": 0}, "on_each_pair's_order": {"agree": 8, "disagree": 0, "too_close_to_tell": 2}, "mean_difference": 0.178, "mean_absolute_difference_as_percent_of_the_mean_size": 21.4, "mean_absolute_difference_in_changes_between_members_as_percent_of_their_mean_size": 37.9}, "r²SCAN+rVV10 against RPA+rSE": {"on_each_member's_sign": {"agree": 5, "disagree": 0}, "on_each_pair's_order": {"agree": 9, "disagree": 0, "too_close_to_tell": 1}, "mean_difference": -0.084, "mean_absolute_difference_as_percent_of_the_mean_size": 10.1, "mean_absolute_difference_in_changes_between_members_as_percent_of_their_mean_size": 28.2}, "rev-vdW-DF2 against RPA+rSE": {"on_each_member's_sign": {"agree": 5, "disagree": 0}, "on_each_pair's_order": {"agree": 8, "disagree": 0, "too_close_to_tell": 2}, "mean_difference": 0.21, "mean_absolute_difference_as_percent_of_the_mean_size": 25.2, "mean_absolute_difference_in_changes_between_members_as_percent_of_their_mean_size": 22.8}, "RPBE-D3 against RPA+rSE": {"on_each_member's_sign": {"agree": 5, "disagree": 0}, "on_each_pair's_order": {"agree": 5, "disagree": 3, "too_close_to_tell": 2}, "mean_difference": 0.38, "mean_absolute_difference_as_percent_of_the_mean_size": 45.7, "mean_absolute_difference_in_changes_between_members_as_percent_of_their_mean_size": 86.4}, "HSE06-D3 against RPA+rSE": {"on_each_member's_sign": {"agree": 5, "disagree": 0}, "on_each_pair's_order": {"agree": 9, "disagree": 0, "too_close_to_tell": 1}, "mean_difference": -0.166, "mean_absolute_difference_as_percent_of_the_mean_size": 20.0, "mean_absolute_difference_in_changes_between_members_as_percent_of_their_mean_size": 20.9}, "ωB97M-V against RPA+rSE": {"on_each_member's_sign": {"agree": 5, "disagree": 0}, "on_each_pair's_order": {"agree": 9, "disagree": 0, "too_close_to_tell": 1}, "mean_difference": -0.018, "mean_absolute_difference_as_percent_of_the_mean_size": 4.1, "mean_absolute_difference_in_changes_between_members_as_percent_of_their_mean_size": 10.7}}}]}